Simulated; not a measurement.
{"material": "P4/nmm BiOI(001) on I-42d AgAlTe₂(103)", "family": "junctions of semiconductors and insulators", "design": {"substrate": "AgAlTe2", "film": "BiOI", "fit": 1}, "method": "One abrupt interface between two stoichiometric slabs in vacuum, at 0 K, with the film strained to the substrate. Indices are on the axes of each space group's standard setting. Each crystal was relaxed beforehand in r²SCAN+rVV10 in VASP. The learned potential PET-MAD ranked its faces and endings, and with D3 chose the arrangement, and but for magnetic metals and some other magnets set the film's thinning and inner displacements and each slab's far face, which DFT holds as they are. r²SCAN+rVV10 in our DFT code (PAW, 480 eV, dipole correction) relaxed up to 6 Å on each side of the interface, and the same atoms of each slab alone, for up to three pairs of endings. The values are those of the pair with the highest work of separation less the cost of its two cuts, which is the potential's less what the bare slabs gain in DFT. Band edges are those of the unstrained bulk crystals in HSE06, plus any spin–orbit shift from r²SCAN in VASP, lined up by the atoms' potentials in each slab's middle, and followed to the interface along any field there.", "check_against_measurements": {"summary": "The valence offsets were compared with published measurements on 103 pairs, whatever face was measured, and the conduction offsets on 40, many of them derived from measured gaps. They were 0.91 and 0.93 eV off (root mean square). Half of the valence offsets were within 0.38 eV, but 19 missed by over 1 eV, and the worst by 3.9 eV. Sorted afterwards, those with a face that is said to be made neutral by a partly filled plane, or with a warning of a field, did no better than predicting no change, and those with a gap of over 6 eV were about 1.2 eV off. The work and the dipole are unchecked. About a fifth of the library was added after this comparison: most of its magnets, ordered alloys and semimetals, every crystal of over 24 atoms, and those with Pr, Nd or a noble gas.", "properties": {"valence offset": {"bar": "missed, with a mean error in a change of 0.92 eV, against a bar of 0.35 and 1.76 for predicting no change", "least_change_taken_as_resolved": "0.95 eV"}, "conduction offset": {"bar": "missed, with a mean error in a change of 0.70 eV, against a bar of 0.35 and 1.42 for predicting no change", "least_change_taken_as_resolved": "0.95 eV"}}}, "warnings": ["Nothing tests how far the two crystals would react in time, or whether this interface could be grown. Other faces, endings or oxygen contents can give very different values."], "caution": "Some of these results are doubtful; see the notes after them.", "substrate": {"formula": "AgAlTe2", "space_group": "I-42d", "lattice_lengths_A": [6.338, 6.338, 12.03], "face": "(103)", "cells_in_the_ending": 1, "outer_planes_before_relaxing": "Ag, Te at 0.4 Å, Ag at 0.8 Å, Te at 1.2 Å", "on_the_relaxed_bare_face": "each element's outermost atom lies at a depth of 0.0 Å for Te, 1.0 Å for Ag and 2.0 Å for Al", "r2scan_rvv10_gap_without_spin_orbit_coupling_eV": 1.71, "spin_orbit_coupling_included": true, "bare_ionisation_energy_eV": 5.67}, "film": {"formula": "BiOI", "space_group": "P4/nmm", "lattice_lengths_A": [3.995, 3.995, 9.234], "face": "(001)", "cells_in_the_ending": 1, "outer_planes_before_relaxing": "I, Bi at 1.8 Å", "on_the_relaxed_bare_face": "each element's outermost atom lies at a depth of 0.0 Å for I, 1.9 Å for Bi and 3.1 Å for O", "note": "The lattice lengths are the unstrained crystal's, and the bare levels the strained film's.", "r2scan_rvv10_gap_without_spin_orbit_coupling_eV": 1.91, "spin_orbit_coupling_included": true, "bare_ionisation_energy_eV": 6.88}, "fit": "9 cells of BiOI(001) on 2 of AgAlTe₂(103), with [100] along [3-1-1], in 142.6 Å² and 204 atoms; the film is strained by +2.6% and −3.2% in the plane and +1.1% along its normal", "values": {"valence_offset_eV": -1.52, "work_of_separation_J_per_m2": 0.15, "shortest_distance_across_A": 3.03, "interface_dipole_eV": -0.31, "alignment": "staggered (type II), with the lower conduction edge in BiOI and the higher valence edge in AgAlTe₂"}, "standard_errors": {}, "definitions": {"valence_offset_eV": "The film's valence edge less the substrate's.", "work_of_separation_J_per_m2": "The energy to part the interface into two relaxed slabs, with the film still strained.", "shortest_distance_across_A": "The shortest distance between an atom of the substrate and one of the film.", "interface_dipole_eV": "How far joining raises the film's levels against the substrate's, from where a common vacuum level puts them."}, "search": ["the learned potential PET-MAD, with D3's dispersion, relaxed 32 placings of 2 pairs of endings, and has a work of separation of 0.18 J/m² for this one", "AgAlTe₂ ends, before relaxing and in one cell of its face, in Ag, Te at 0.4 Å, Ag at 0.8 Å, Te at 1.2 Å", "BiOI ends, before relaxing and in one cell of its face, in I, Bi at 1.8 Å"], "bonding": "shortest distance across 3.03 Å (I–Ag, the film's atom first); contacts within 1.17 times their covalent radii and 0.7 Å of both atoms' shortest: I–Ag 0.7 per nm² at 3.03 Å", "structure": {"cell_A": [[3.169, 11.25, 0.0], [-12.676, 0.0, 0.0], [0.0, 0.0, 51.84]], "symbols": "Te Al Te Al Te Ag Te Ag Te Al Te Al Te Ag Te Ag Te Al Te Al Te Ag Te Ag Te Al Te Al Te Ag Te Ag Te Al Te Al Te Ag Te Ag Te Al Te Al Te Ag Te Ag Te Al Te Al Te Ag Te Ag Te Al Te Al Te Ag Te Ag Te Al Te Al Te Ag Te Ag Te Al Te Al Te Ag Te Ag Te Al Te Al Te Ag Te Ag Te Al Te Al Te Ag Te Ag I Bi O O Bi I I Bi O O Bi I I Bi O O Bi I I Bi O O Bi I I Bi O O Bi I I Bi O O Bi I I Bi O O Bi I I Bi O O Bi I I Bi O O Bi I I Bi O O Bi I I Bi O O Bi I I Bi O O Bi I I Bi O O Bi I I Bi O O Bi I I Bi O O Bi I I Bi O O Bi I I Bi O O Bi I I Bi O O Bi I", "substrate_atoms": 96, "positions_from_the_learned_potential_A": [[-8.03, 10.5, 6.64], [-6.92, 8.83, 8.03], [-7.8, 6.38, 7.67], [-6.73, 4.5, 9.06], [-1.6, 2.26, 8.8], [-6.08, 0.03, 8.96], [-4.88, 9.2, 9.61], [-3.07, 7.07, 9.88], [-4.61, 4.79, 10.46], [-3.15, 2.6, 10.88], [-4.66, 0.52, 11.31], [-6.31, 9.66, 11.75], [-7.93, 7.63, 12.21], [-6.34, 5.36, 12.59], [-1.71, 3.22, 13.01], [-6.34, 1.08, 13.43], [-4.75, 10.07, 13.79], [-3.17, 8.04, 14.28], [-4.62, 5.9, 14.71], [-3.17, 3.75, 15.13], [-4.75, 1.72, 15.62], [-6.34, 10.72, 15.98], [-8.05, 8.57, 16.4], [-6.34, 6.43, 16.82], [-1.58, 4.18, 17.18], [-6.34, 2.15, 17.67], [-1.46, 0.0, 18.09], [-3.17, 9.11, 18.52], [-4.75, 7.08, 19.01], [-3.17, 4.82, 19.36], [-4.88, 2.68, 19.79], [-3.17, 0.54, 20.21], [-7.92, 9.54, 20.57], [-6.34, 7.5, 21.06], [-7.79, 5.36, 21.48], [-6.31, 3.23, 21.92], [-1.54, 1.16, 22.35], [-3.22, 10.16, 22.76], [-4.92, 8.0, 23.22], [-2.86, 5.94, 23.84], [-4.64, 3.7, 23.86], [-3.12, 1.57, 24.43], [-7.81, 10.89, 25.13], [-6.93, 8.49, 24.81], [-8.12, 6.82, 26.2], [-6.86, 4.56, 25.3], [-2.08, 2.15, 26.65], [-6.09, 0.73, 26.98], [-1.69, 10.5, 6.64], [-0.58, 8.83, 8.03], [-1.46, 6.38, 7.67], [-0.39, 4.5, 9.06], [-7.94, 2.26, 8.8], [-12.42, 0.03, 8.96], [1.46, 9.2, 9.61], [-9.4, 7.07, 9.88], [-10.95, 4.79, 10.46], [-9.48, 2.6, 10.88], [-10.99, 0.52, 11.31], [0.03, 9.66, 11.75], [-1.59, 7.63, 12.21], [0.0, 5.36, 12.59], [-8.05, 3.22, 13.01], [0.0, 1.08, 13.43], [1.58, 10.07, 13.79], [-9.51, 8.04, 14.28], [-10.96, 5.9, 14.71], [-9.51, 3.75, 15.13], [-11.09, 1.72, 15.62], [0.0, 10.72, 15.98], [-1.71, 8.57, 16.4], [0.0, 6.43, 16.82], [-7.92, 4.18, 17.18], [0.0, 2.15, 17.67], [-7.79, 0.0, 18.09], [-9.51, 9.11, 18.52], [1.58, 7.08, 19.01], [-9.51, 4.82, 19.36], [-11.22, 2.68, 19.79], [-9.51, 0.54, 20.21], [-1.58, 9.54, 20.57], [0.0, 7.5, 21.06], [-1.46, 5.36, 21.48], [0.04, 3.23, 21.94], [-7.92, 1.2, 22.35], [-9.37, 10.22, 22.91], [1.5, 8.03, 23.15], [-9.24, 5.95, 23.81], [-11.04, 3.72, 23.94], [-9.38, 1.71, 24.48], [-1.53, 10.71, 24.9], [-0.5, 8.35, 24.77], [-1.61, 6.64, 26.19], [-0.58, 4.17, 25.55], [-8.12, 2.46, 26.54], [-0.22, 0.22, 27.1], [-8.08, 11.18, 45.2], [0.01, 2.42, 43.33], [-10.73, 1.8, 42.13], [-0.52, 0.55, 42.08], [-8.09, 11.17, 40.88], [0.01, 2.42, 39.03], [-8.09, 11.17, 35.84], [0.01, 2.42, 33.99], [-10.74, 1.79, 32.79], [-0.54, 0.55, 32.72], [-8.08, 11.17, 31.55], [0.1, 2.44, 29.67], [-2.45, 1.18, 45.2], [-3.87, 3.67, 43.33], [-1.93, 3.05, 42.13], [-4.39, 1.8, 42.08], [-2.46, 1.17, 40.88], [-3.86, 3.67, 39.03], [-2.45, 1.17, 35.84], [-3.86, 3.67, 33.99], [-1.92, 3.04, 32.76], [-4.38, 1.79, 32.71], [-2.45, 1.19, 31.54], [-3.9, 3.74, 29.68], [-6.32, 2.43, 45.2], [-7.74, 4.92, 43.33], [-5.8, 4.3, 42.13], [-8.26, 3.05, 42.08], [-6.33, 2.42, 40.88], [-7.73, 4.92, 39.03], [-6.33, 2.42, 35.84], [-7.74, 4.92, 33.99], [-5.79, 4.29, 32.79], [-8.26, 3.05, 32.75], [-6.33, 2.43, 31.56], [-7.74, 4.91, 29.7], [-9.14, 7.43, 45.2], [2.12, 9.92, 43.33], [-8.62, 9.3, 42.13], [1.6, 8.05, 42.08], [-9.15, 7.42, 40.88], [2.12, 9.92, 39.03], [-9.14, 7.42, 35.84], [2.12, 9.92, 33.99], [-8.63, 9.29, 32.78], [1.59, 8.06, 32.72], [-9.13, 7.41, 31.54], [2.18, 9.92, 29.45], [-0.34, 8.68, 45.2], [-1.75, 11.17, 43.33], [0.19, 10.55, 42.13], [-2.28, 9.3, 42.08], [-0.34, 8.67, 40.88], [-1.75, 11.17, 39.03], [-0.34, 8.67, 35.84], [-1.75, 11.17, 33.99], [0.19, 10.56, 32.75], [-2.25, 9.3, 32.72], [-0.34, 8.65, 31.55], [-1.78, 11.21, 29.5], [-4.21, 9.93, 45.2], [-8.8, 1.17, 43.33], [-6.86, 0.55, 42.13], [-6.15, 10.55, 42.08], [-4.22, 9.92, 40.88], [-8.79, 1.17, 39.03], [-4.21, 9.92, 35.84], [-8.79, 1.17, 33.99], [-6.84, 0.54, 32.79], [-6.16, 10.54, 32.74], [-4.23, 9.91, 31.55], [-8.84, 1.12, 29.79], [-10.2, 3.68, 45.2], [1.06, 6.17, 43.33], [-9.67, 5.55, 42.13], [0.54, 4.3, 42.08], [-10.2, 3.67, 40.88], [1.07, 6.17, 39.03], [-10.2, 3.67, 35.84], [1.07, 6.17, 33.99], [-9.68, 5.56, 32.79], [0.53, 4.3, 32.74], [-10.21, 3.68, 31.55], [1.07, 6.19, 29.64], [-1.4, 4.93, 45.2], [-2.81, 7.42, 43.33], [-0.87, 6.8, 42.13], [-3.33, 5.55, 42.08], [-1.4, 4.92, 40.88], [-2.8, 7.42, 39.03], [-1.4, 4.92, 35.84], [-2.81, 7.42, 33.99], [-0.86, 6.81, 32.77], [-3.32, 5.55, 32.74], [-1.4, 4.93, 31.54], [-2.82, 7.46, 29.72], [-5.27, 6.18, 45.2], [-6.68, 8.67, 43.33], [-4.74, 8.05, 42.13], [-7.21, 6.8, 42.08], [-5.27, 6.17, 40.88], [-6.68, 8.67, 39.03], [-5.27, 6.17, 35.84], [-6.68, 8.67, 33.99], [-4.74, 8.05, 32.79], [-7.21, 6.8, 32.73], [-5.27, 6.16, 31.54], [-6.65, 8.66, 29.64]], "relaxed_positions_A": [[-8.03, 10.5, 6.64], [-6.92, 8.83, 8.03], [-7.8, 6.38, 7.67], [-6.73, 4.5, 9.06], [-1.6, 2.26, 8.8], [-6.08, 0.03, 8.96], [-4.88, 9.2, 9.61], [-3.07, 7.07, 9.88], [-4.61, 4.79, 10.46], [-3.15, 2.6, 10.88], [-4.66, 0.52, 11.31], [-6.31, 9.66, 11.75], [-7.93, 7.63, 12.21], [-6.34, 5.36, 12.59], [-1.71, 3.22, 13.01], [-6.34, 1.08, 13.43], [-4.75, 10.07, 13.79], [-3.17, 8.04, 14.28], [-4.62, 5.9, 14.71], [-3.17, 3.75, 15.13], [-4.75, 1.72, 15.62], [-6.34, 10.72, 15.98], [-8.05, 8.57, 16.4], [-6.34, 6.43, 16.82], [-1.58, 4.18, 17.18], [-6.34, 2.15, 17.67], [-1.46, 0.0, 18.09], [-3.17, 9.11, 18.52], [-4.75, 7.08, 19.01], [-3.17, 4.82, 19.36], [-4.88, 2.68, 19.79], [-3.17, 0.54, 20.21], [-7.92, 9.54, 20.57], [-6.34, 7.5, 21.06], [-7.79, 5.36, 21.48], [-6.28, 3.25, 21.92], [-1.55, 1.16, 22.38], [-3.23, 10.15, 22.75], [-4.87, 7.93, 23.2], [-2.77, 5.88, 23.86], [-4.66, 3.73, 23.9], [-3.16, 1.6, 24.42], [-7.6, 10.81, 25.01], [-6.88, 8.35, 24.76], [-8.16, 6.8, 26.22], [-6.9, 4.53, 25.33], [-2.19, 2.12, 26.72], [-6.13, 0.69, 26.83], [-1.69, 10.5, 6.64], [-0.58, 8.83, 8.03], [-1.46, 6.38, 7.67], [-0.39, 4.5, 9.06], [-7.94, 2.26, 8.8], [-12.42, 0.03, 8.96], [1.46, 9.2, 9.61], [-9.4, 7.07, 9.88], [-10.95, 4.79, 10.46], [-9.48, 2.6, 10.88], [-10.99, 0.52, 11.31], [0.03, 9.66, 11.75], [-1.59, 7.63, 12.21], [0.0, 5.36, 12.59], [-8.05, 3.22, 13.01], [0.0, 1.08, 13.43], [1.58, 10.07, 13.79], [-9.51, 8.04, 14.28], [-10.96, 5.9, 14.71], [-9.51, 3.75, 15.13], [-11.09, 1.72, 15.62], [0.0, 10.72, 15.98], [-1.71, 8.57, 16.4], [0.0, 6.43, 16.82], [-7.92, 4.18, 17.18], [0.0, 2.15, 17.67], [-7.79, 0.0, 18.09], [-9.51, 9.11, 18.52], [1.58, 7.08, 19.01], [-9.51, 4.82, 19.36], [-11.22, 2.68, 19.79], [-9.51, 0.54, 20.21], [-1.58, 9.54, 20.57], [0.0, 7.5, 21.06], [-1.46, 5.36, 21.48], [0.04, 3.23, 21.94], [-7.88, 1.21, 22.34], [-9.38, 10.23, 22.92], [1.52, 8.01, 23.16], [-9.21, 5.88, 23.82], [-11.07, 3.71, 24.0], [-9.32, 1.76, 24.45], [-1.51, 10.68, 24.88], [-0.47, 8.3, 24.79], [-1.61, 6.62, 26.23], [-0.66, 4.11, 25.59], [-8.15, 2.44, 26.59], [-0.26, 0.4, 26.27], [-8.1, 11.18, 45.22], [-0.01, 2.43, 43.35], [-10.75, 1.81, 42.15], [-0.53, 0.56, 42.1], [-8.11, 11.18, 40.9], [-0.01, 2.43, 39.05], [-8.1, 11.18, 35.87], [-0.01, 2.43, 34.02], [-10.76, 1.8, 32.84], [-0.56, 0.57, 32.76], [-8.1, 11.18, 31.58], [0.05, 2.45, 29.74], [-2.47, 1.18, 45.22], [-3.88, 3.68, 43.35], [-1.94, 3.06, 42.15], [-4.41, 1.81, 42.1], [-2.47, 1.18, 40.9], [-3.88, 3.68, 39.05], [-2.47, 1.18, 35.87], [-3.88, 3.68, 34.02], [-1.94, 3.05, 32.8], [-4.4, 1.8, 32.75], [-2.46, 1.18, 31.57], [-3.92, 3.75, 29.73], [-6.34, 2.43, 45.22], [-7.76, 4.93, 43.35], [-5.82, 4.31, 42.15], [-8.28, 3.06, 42.1], [-6.35, 2.43, 40.9], [-7.75, 4.93, 39.05], [-6.34, 2.43, 35.87], [-7.75, 4.93, 34.02], [-5.81, 4.3, 32.83], [-8.28, 3.06, 32.78], [-6.34, 2.44, 31.58], [-7.76, 4.91, 29.74], [-9.16, 7.43, 45.22], [2.1, 9.93, 43.35], [-8.63, 9.31, 42.15], [1.58, 8.06, 42.1], [-9.16, 7.43, 40.9], [2.11, 9.93, 39.05], [-9.16, 7.43, 35.87], [2.1, 9.93, 34.02], [-8.65, 9.3, 32.83], [1.57, 8.07, 32.75], [-9.15, 7.43, 31.57], [2.12, 9.95, 29.63], [-0.36, 8.68, 45.22], [-1.77, 11.18, 43.35], [0.17, 10.56, 42.15], [-2.29, 9.31, 42.1], [-0.36, 8.68, 40.9], [-1.77, 11.18, 39.05], [-0.36, 8.68, 35.87], [-1.77, 11.18, 34.02], [0.17, 10.57, 32.79], [-2.27, 9.32, 32.76], [-0.34, 8.67, 31.57], [-1.84, 11.23, 29.55], [-4.23, 9.93, 45.22], [-8.81, 1.18, 43.35], [-6.87, 0.56, 42.15], [-6.17, 10.56, 42.1], [-4.24, 9.93, 40.9], [-8.81, 1.18, 39.05], [-4.23, 9.93, 35.87], [-8.81, 1.18, 34.02], [-6.86, 0.55, 32.83], [-6.17, 10.54, 32.78], [-4.23, 9.92, 31.58], [-8.85, 1.13, 29.86], [-10.21, 3.68, 45.22], [1.04, 6.18, 43.35], [-9.69, 5.56, 42.15], [0.52, 4.31, 42.1], [-10.22, 3.68, 40.9], [1.05, 6.18, 39.05], [-10.22, 3.68, 35.87], [1.05, 6.18, 34.02], [-9.7, 5.57, 32.82], [0.51, 4.32, 32.77], [-10.22, 3.68, 31.58], [1.05, 6.19, 29.68], [-1.41, 4.93, 45.22], [-2.83, 7.43, 43.35], [-0.89, 6.81, 42.15], [-3.35, 5.56, 42.1], [-1.42, 4.93, 40.9], [-2.82, 7.43, 39.05], [-1.41, 4.93, 35.87], [-2.82, 7.43, 34.02], [-0.88, 6.82, 32.8], [-3.34, 5.55, 32.77], [-1.42, 4.93, 31.57], [-2.85, 7.46, 29.76], [-5.29, 6.18, 45.22], [-6.7, 8.68, 43.35], [-4.76, 8.06, 42.15], [-7.22, 6.81, 42.1], [-5.29, 6.18, 40.9], [-6.7, 8.68, 39.05], [-5.29, 6.18, 35.87], [-6.7, 8.68, 34.02], [-4.76, 8.06, 32.83], [-7.23, 6.81, 32.76], [-5.28, 6.18, 31.57], [-6.68, 8.68, 29.7]], "largest_force_eV_per_A": 0.059}, "notes_on_the_results": {"known_limit": "Our DFT code often warns that a k-mesh, which is shifted off Γ, lacks the crystal's symmetry. For 107 bulk crystals with that warning, the HSE06 gaps were within 0.1 eV of VASP's. Its effect on the slabs is untested. ", "warnings": ["Alone, the slab of AgAlTe₂ has rearranged, moving an atom of Ag by 1.3 Å. Its bare levels are that slab's, and the work is measured against it."]}, "run_times": ["structure search with the learned potential PET-MAD and D3 (204 atoms): 334 s on 16 vCPUs (Intel Xeon).", "r²SCAN+rVV10 potentials and edges of a bulk crystal in our DFT code, 2 runs (6 to 8 atoms): 5 to 7 s each on 16 vCPUs (AMD EPYC).", "HSE06 band edges of a bulk crystal in our DFT code, 2 runs (6 to 8 atoms): 9 to 17 s each on 16 vCPUs (AMD EPYC, Intel Xeon).", "r²SCAN+rVV10 relaxation of a slab in our DFT code, 5 runs (96 to 204 atoms): 64 to 1,880 s each on 16 vCPUs (AMD EPYC, Intel Xeon).", "r²SCAN+rVV10 single point of a slab in our DFT code, 5 runs (96 to 204 atoms): 43 to 908 s each on 16 vCPUs (AMD EPYC, Intel Xeon)."]}